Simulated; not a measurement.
{"material": "P6/mmm AlB₂(0001) on C2/m Ga₄GeO₈(20-1)", "family": "metals on semiconductors and insulators", "design": {"substrate": "Ga4GeO8", "film": "AlB2", "fit": 1}, "method": "One abrupt interface between two stoichiometric slabs in vacuum, at 0 K, with the film strained to the substrate. Indices are on the axes of each space group's standard setting. Each crystal was relaxed beforehand in r²SCAN+rVV10 in VASP. The learned potential PET-MAD ranked its faces and endings, and with D3 chose the arrangement, and but for magnetic metals and some other magnets set the film's thinning and inner displacements and each slab's far face, which DFT holds as they are. r²SCAN+rVV10 in our DFT code (PAW, 480 eV, dipole correction) relaxed up to 6 Å on each side of the interface, and the same atoms of each slab alone, for up to three pairs of endings. The values are those of the pair with the highest work of separation less the cost of its two cuts, which is the potential's less what the bare slabs gain in DFT. Band edges are those of the unstrained bulk crystals in HSE06, plus any spin–orbit shift from r²SCAN in VASP, lined up by the atoms' potentials in each slab's middle, and followed to the interface along any field there.", "check_against_measurements": {"summary": "The barriers were compared with published measurements on 249 pairs, whatever face was measured and with a pair's two barriers related by its measured gap, and were 0.45 eV off for electrons and 0.53 for holes (root mean square), with the largest misses on wide gaps. Their differences between two substrates under one metal beat predicting none, though for electrons only narrowly without the gaps of over 5 eV, but those between two metals on one substrate didn't: they were 0.44 eV off against 0.38, though 70% of those measured at 0.2 eV or more had the right sign. The works were compared with those of 62 pairs, mostly from liquid drops on ceramics or glass and then raised by 28% (the median by which the solid metals' calculated surface energies exceed their liquids' measured surface tensions), and were 0.76 J/m² too high on average, most of all on nitrides, SiC and diamond, and their differences were worse than predicting none (1.04 against 0.54 J/m²). The dipole is unchecked. Where two metals' barriers were calculated to differ by 0.65 eV or more, the measured difference was typically a third of that, so a ranking of metals is the calculation's, and may not hold in real contacts. The 25 electron barriers that were calculated at 0.6 eV or less, with 1.5 eV or more for holes, were 0.5 eV too low on average. About a fifth of the library was added after this comparison: most of its magnets, ordered alloys and semimetals, every crystal of over 24 atoms, and those with Pr, Nd or a noble gas. Eleven electron barriers with those metals, seven of them Cr's, were then 0.77 eV off, or 0.43 without Cr on BN, which was 2.2 eV too low. Three more were stopped unfinished.", "properties": {"electron barrier": {"bar": "missed, with an error in a change of substrate of 0.63 eV, against a bar of 0.40 and 1.31 for predicting no change", "least_change_taken_as_resolved": "0.65 eV"}, "hole barrier": {"bar": "missed, with an error in a change of substrate of 0.80 eV, against a bar of 0.40 and 1.71 for predicting no change", "least_change_taken_as_resolved": "0.8 eV"}}, "failed": {"a barrier's change between two metals on one substrate": "an error of 0.44 eV, against a bar of 0.40 and 0.38 for predicting no change", "work of separation": "an error in a change of 1.04 J/m², against a bar of 0.45 and 0.54 for predicting no change"}}, "known_limit": "Against measurements of liquid metals on crystals with a gap, this method's works of separation did worse than predicting no change. They are those of ideal, clean faces, and can be many times the measured ones, above all on diamond, SiC and nitrides. Our DFT code often warns that a k-mesh, which is shifted off Γ, lacks the crystal's symmetry. For 107 bulk crystals with that warning, the HSE06 gaps were within 0.1 eV of VASP's. Its effect on the slabs is untested.", "warnings": ["Nothing tests how far the two crystals would react in time, or whether this interface could be grown. Other faces, endings or oxygen contents can give very different values."], "caution": "Some of these results are doubtful; see the notes after them.", "substrate": {"formula": "Ga4GeO8", "space_group": "C2/m", "lattice_lengths_A": [12.183, 3.007, 9.402], "face": "(20-1)", "cells_in_the_ending": 1, "outer_planes_before_relaxing": "O, Ga at 1.0 Å, GaO₂ at 2.2 Å, O at 2.6 Å", "on_the_relaxed_bare_face": "each element's outermost atom lies at a depth of 0.0 Å for O, 0.9 Å for Ga and 3.1 Å for Ge", "hse06_gap_eV": 4.25, "r2scan_rvv10_gap_without_spin_orbit_coupling_eV": 3.02, "spin_orbit_coupling_included": true, "bare_ionisation_energy_eV": 10.05, "bare_electron_affinity_eV": 5.8}, "film": {"formula": "AlB2", "space_group": "P6/mmm", "lattice_lengths_A": [2.988, 2.988, 3.265], "face": "(0001)", "cells_in_the_ending": 1, "outer_planes_before_relaxing": "Al, B₂ at 1.6 Å", "on_the_relaxed_bare_face": "each element's outermost atom lies at a depth of 0.0 Å for Al and 1.8 Å for B", "note": "The lattice lengths are the unstrained crystal's, and the bare levels the strained film's.", "bare_work_function_eV": 4.48}, "fit": "3 cells of AlB₂(0001) on 1 of Ga₄GeO₈(20-1), with [11-20] along [010], in 23.2 Å² and 75 atoms; the film is strained by +0.6% and −0.6% in the plane and +0.3% along its normal", "values": {"electron_barrier_eV": -0.36, "hole_barrier_eV": 4.6, "work_of_separation_J_per_m2": 0.74, "shortest_distance_across_A": 1.82, "interface_dipole_eV": -0.97}, "standard_errors": {"electron_barrier_eV": 0.36, "hole_barrier_eV": 0.36, "interface_dipole_eV": 0.36}, "definitions": {"electron_barrier_eV": "The substrate's conduction edge less the Fermi level.", "hole_barrier_eV": "The Fermi level less the substrate's valence edge.", "work_of_separation_J_per_m2": "The energy to part the interface into two relaxed slabs, with the film still strained.", "shortest_distance_across_A": "The shortest distance between an atom of the substrate and one of the film.", "interface_dipole_eV": "How far joining raises the film's levels against the substrate's, from where a common vacuum level puts them.", "standard_errors": "Rough allowances for tied endings, a field in a slab, charge in r²SCAN's bands or a semimetal's gap on the k-mesh. They aren't statistical, and leave out the method's own error."}, "search": ["the learned potential PET-MAD, with D3's dispersion, relaxed 32 placings of 2 pairs of endings, and has a work of separation of 1.27 J/m² for this one", "Ga₄GeO₈ ends, before relaxing and in one cell of its face, in O, Ga at 1.0 Å, GaO₂ at 2.2 Å, O at 2.6 Å", "AlB₂ ends, before relaxing and in one cell of its face, in Al, B₂ at 1.6 Å"], "other_endings": ["in the same DFT with AlB₂ ending in B₂, Al at 1.6 Å, which ranks 0.38 J/m² behind: electron barrier −0.39 eV, hole barrier 4.63 eV, dipole +0.66 eV and work of separation 0.31 J/m², with a bare work function of 6.08 eV for AlB₂ and B–O nearest across (its joined cell's furthest atom, of B, moved 0.27 Å; less sure, for charge in r²SCAN's own bands and a negative barrier)"], "bonding": "shortest distance across 1.82 Å (Al–O, the film's atom first); contacts within 1.17 times their covalent radii and 0.7 Å of both atoms' shortest: Al–O 4.3 per nm² at 1.82 Å", "structure": {"cell_A": [[3.007, 0.0, 0.0], [-1.504, 7.718, 0.0], [0.0, 0.0, 44.8]], "symbols": "O Ga O O Ga O Ge O Ga O O Ga O O Ga O O Ga O Ge O Ga O O Ga O O Ga O O Ga O Ge O Ga O O Ga O B B Al B B Al B B Al B B Al B B Al B B Al B B Al B B Al B B Al B B Al B B Al B B Al", "substrate_atoms": 39, "positions_from_the_learned_potential_A": [[-0.0, 1.1, 6.68], [1.5, 0.91, 7.56], [-0.0, 7.09, 8.71], [1.5, 2.36, 8.92], [-0.0, 3.65, 9.14], [1.5, 4.85, 9.04], [1.5, 6.59, 9.77], [-0.0, 0.54, 10.6], [1.5, 1.66, 10.86], [0.0, 3.11, 11.01], [-0.0, 6.04, 10.94], [0.0, 4.63, 12.11], [1.5, 1.54, 12.8], [1.5, 4.57, 13.13], [0.0, 1.45, 13.83], [1.5, 7.62, 14.84], [-0.0, 2.94, 14.97], [1.5, 4.31, 15.06], [-0.0, 5.46, 15.38], [0.0, 7.18, 16.0], [1.5, 1.19, 16.63], [-0.0, 2.34, 16.94], [1.5, 3.71, 17.04], [1.5, 6.74, 17.17], [1.5, 5.2, 18.18], [0.0, 2.07, 18.87], [0.0, 5.11, 19.2], [1.5, 1.97, 19.85], [1.5, 0.5, 20.99], [1.5, 3.45, 21.06], [-0.0, 4.86, 21.09], [1.5, 5.97, 21.51], [1.5, 7.71, 22.13], [0.0, 1.69, 22.92], [1.5, 2.86, 22.93], [-0.0, 4.17, 23.17], [-0.0, 7.25, 23.27], [-0.0, 5.69, 24.23], [1.5, 5.73, 25.28], [1.52, 4.25, 38.11], [0.02, 5.11, 38.12], [1.51, 5.96, 36.61], [1.51, 4.24, 34.87], [0.0, 5.1, 34.86], [1.5, 5.96, 33.27], [1.5, 4.24, 31.63], [-0.01, 5.1, 31.63], [1.5, 5.95, 30.05], [1.51, 4.24, 28.36], [0.0, 5.09, 28.36], [1.5, 6.05, 27.01], [0.02, 1.68, 38.11], [1.52, 2.54, 38.12], [0.01, 3.39, 36.61], [0.0, 1.67, 34.87], [1.51, 2.53, 34.86], [-0.0, 3.38, 33.27], [-0.0, 1.67, 31.63], [1.5, 2.53, 31.63], [-0.01, 3.38, 29.99], [0.0, 1.67, 28.36], [1.5, 2.52, 28.36], [-0.01, 3.2, 26.67], [0.02, 6.83, 38.11], [-1.49, 7.68, 38.12], [1.51, 0.82, 36.61], [0.0, 6.82, 34.87], [1.51, 7.67, 34.86], [1.5, 0.81, 33.27], [-0.0, 6.82, 31.63], [1.5, 7.67, 31.63], [1.5, 0.83, 30.02], [0.0, 6.83, 28.42], [1.51, 7.68, 28.45], [1.49, 0.97, 26.58]], "relaxed_positions_A": [[-0.0, 1.1, 6.68], [1.5, 0.91, 7.56], [-0.0, 7.09, 8.71], [1.5, 2.36, 8.92], [-0.0, 3.65, 9.14], [1.5, 4.85, 9.04], [1.5, 6.59, 9.77], [-0.0, 0.54, 10.6], [1.5, 1.66, 10.86], [0.0, 3.11, 11.01], [-0.0, 6.04, 10.94], [0.0, 4.63, 12.11], [1.5, 1.54, 12.8], [1.5, 4.57, 13.13], [0.0, 1.45, 13.83], [1.5, 7.62, 14.84], [0.0, 2.94, 14.97], [1.5, 4.31, 15.06], [0.0, 5.46, 15.38], [0.0, 7.18, 16.0], [1.5, 1.19, 16.63], [0.0, 2.34, 16.94], [1.5, 3.71, 17.04], [1.5, 6.74, 17.17], [1.5, 5.2, 18.18], [0.0, 2.07, 18.87], [0.0, 5.11, 19.2], [1.5, 1.98, 19.89], [1.5, 0.53, 21.04], [1.5, 3.47, 21.05], [0.0, 4.9, 21.12], [1.5, 6.02, 21.46], [1.5, 7.74, 22.17], [0.0, 1.73, 22.95], [1.5, 2.91, 22.95], [-0.0, 4.24, 23.16], [0.0, 7.24, 23.3], [0.0, 5.7, 24.32], [1.51, 5.61, 25.37], [1.51, 4.41, 38.46], [0.01, 5.26, 38.47], [1.5, 6.12, 36.96], [1.5, 4.39, 35.21], [-0.0, 5.25, 35.21], [1.49, 6.11, 33.62], [1.49, 4.39, 31.98], [-0.02, 5.25, 31.98], [1.49, 6.06, 30.33], [1.5, 4.33, 28.62], [-0.0, 5.18, 28.58], [1.5, 6.25, 27.08], [0.01, 1.83, 38.46], [1.51, 2.69, 38.47], [0.0, 3.54, 36.96], [-0.01, 1.82, 35.21], [1.5, 2.68, 35.21], [-0.01, 3.54, 33.62], [-0.01, 1.82, 31.98], [1.49, 2.68, 31.98], [-0.01, 3.52, 30.31], [-0.01, 1.75, 28.76], [1.49, 2.61, 28.74], [-0.01, 3.21, 26.99], [0.01, 6.98, 38.46], [-1.5, 7.84, 38.47], [1.5, 0.97, 36.96], [-0.01, 6.97, 35.21], [1.5, 7.82, 35.21], [1.49, 0.96, 33.62], [-0.01, 6.97, 31.98], [1.49, 7.82, 31.98], [1.49, 0.94, 30.37], [-0.01, 6.9, 28.74], [1.5, 7.76, 28.79], [1.5, 0.87, 26.98]], "largest_force_eV_per_A": 0.065}, "notes_on_the_results": {"warnings": ["The Fermi level has reached r²SCAN's own conduction band, whose carriers hold it back, so the barriers are less sure. The edges are read just behind the relaxed atoms.", "A negative barrier's size isn't reliable, since the edges were corrected after the charge had settled, and the k-mesh misses the band's extremum. It means that there is little or no barrier, and that the other is about the gap."]}, "run_times": ["structure search with the learned potential PET-MAD and D3 (75 atoms): 174 s on 16 vCPUs (AMD EPYC).", "r²SCAN+rVV10 potentials and edges of a bulk crystal in our DFT code (13 atoms): 10 s on 16 vCPUs (Intel Xeon).", "HSE06 band edges of a bulk crystal in our DFT code (13 atoms): 13 s on 16 vCPUs (Intel Xeon).", "r²SCAN+rVV10 relaxation of a slab in our DFT code, 5 runs (36 to 75 atoms): 44 to 248 s each on 16 vCPUs (Intel Xeon).", "r²SCAN+rVV10 single point of a slab in our DFT code, 5 runs (36 to 75 atoms): 28 to 146 s each on 16 vCPUs (Intel Xeon)."]}